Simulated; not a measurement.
{"formula": "ScNi2Al3", "space_group": "P6/mmm", "property": "plasma frequency and Fermi velocity", "method": {"name": "r²SCAN", "program": "The DFT code and BoltzTraP2 26.3.1", "known_error": "In our tests on 28 metals, its plasma frequencies missed the measured ones by 13% in the median and were mostly too high, most of all in the magnets Fe and FeSn, at 1.7 and 2.6 times the measured."}, "notes": ["BoltzTraP2 interpolated the bands from 459 irreducible k-points. The sums over the Fermi surface are at 300 K, without spin–orbit coupling. The plasma frequency is Drude's, unscreened. All electrons are taken to have one mean free path λ, which isn't calculated. Correlations that make electrons heavier are left out."], "values": {"plasma_frequency_eV": 3.83, "rms_fermi_velocity_1e5_m_per_s": 4.57, "resistivity_times_mean_free_path_1e-16_ohm_m2": 16.9, "lowest_plasma_frequency_eV": 3.42, "highest_plasma_frequency_eV": 4.54, "resistivity_times_mean_free_path_along_best_axis_1e-16_ohm_m2": 13.3, "resistivity_times_mean_free_path_along_worst_axis_1e-16_ohm_m2": 19.6}, "structure": {"cell": {"a": 8.73, "c": 4.028}, "sites": [["Sc", "1a", 0, 0, 0], ["Sc", "2d", "1/3", "2/3", 0.5], ["Ni", "6l", 0.1786, 0.3572, 0], ["Al", "3f", 0.5, 0, 0], ["Al", "6k", 0.3005, 0, 0.5]], "relaxed_in": "r²SCAN", "starting_structure": "a guess, made by putting other elements into another crystal's structure, and relaxing or resizing it with learned potentials"}, "ground_state": {"method": "r²SCAN", "program": "dft", "energy_above_hull_meV_per_atom": 31, "magnetic_order": "none"}, "notes_on_the_results": {"notes": ["The plasma frequency is 3.42 eV in the ab plane and 4.54 along c, with a root mean square of 3.83. On their own k-mesh, these sums have 0.40 states per eV and atom at the Fermi level.", "The resistivity times λ is 19.6 × 10⁻¹⁶ Ω m² in the ab plane and 13.3 along c, with a harmonic mean of 16.9."]}, "run_times": {"this_property": ["r²SCAN single point with band energies, 7 runs (18 atoms, 250 k-points): from 8 s (bands at 42 k-points) to 24 s (bands at 459 k-points) on 16 vCPUs (AMD EPYC), summing to 1.9 min.", "BoltzTraP2, band interpolation and Boltzmann transport, 4 runs (18 atoms, 10 bands): from 3 s (42 irreducible k-points) to 6 s (459 irreducible k-points) on 4 vCPUs (AMD EPYC), summing to 17 s.", "Together these used 32 vCPU-minutes."]}}